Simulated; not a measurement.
{"title": "Diffusion of Mo through NbC, as an interstitial", "series": ["Guests in NbC, between the sites", "Mo in conducting carbides, between the sites"], "method": "Plane-wave PAW DFT in our DFT code, in a neutral periodic cell of the ideal crystal, of fixed size, at 0 K, with no zero-point energy or spin–orbit coupling. The learned potential PET-OMat-S 1.0 proposed starting structures, and gives none of the values. r²SCAN relaxed them with quicker settings: a 2×2×2 k-mesh, a smearing of 0.2 eV, coarser grids, larger cores for a host's late metals, and plane waves that fade out around 390 eV. r²SCAN's energies are single points at those structures, on a 5×5×5 mesh (interpolated from a coarser one) with that cutoff at 450 eV and a search for lower electronic and magnetic states, and are extrapolated from a smearing of 0.1 eV to none. PBEsol, RPBE and optB86b-vdW gave single points on the coarse mesh, with spin only where r²SCAN has moments and with those structures stretched to each one's own lattice, and take r²SCAN's correction for the mesh. HSE06 did likewise at r²SCAN's lattice, for r²SCAN's lowest form and highest saddle alone, though a hybrid on so coarse a mesh is unreliable in a conductor.", "search": "The potential found 7 forms and tried 34 paths between them. r²SCAN then made 12 relaxations, screened the saddles that could matter by single points, and made 2 climbing-image elastic bands, from bent starts. No saddle's vibrations were calculated. The search lets the guest push out a host atom that stays near, but adds no other defect to the ideal crystal. This is diffusion through the perfect lattice, while in a real film grain boundaries are often much faster.", "definitions": "The migration barrier is the highest saddle of the lowest path found on which the guest can travel without end, over the defect's lowest form. The highest saddle over the guest's own element is the solution energy plus the barrier. The guest comes from body-centred cubic Mo. The host's formation energy takes its carbon from diamond. A relaxation volume is by how much the defect would swell a free crystal, and directions are on the conventional cell's three axes.", "known_errors": "Interstitials' barriers in compounds haven't been checked against measurements. In tests, a final mesh 1.6 times as dense moved 9 barriers by 0.01 eV on average (0.4% of their size, and 0.03 eV at most), and 21 vacancies' formation energies by 0.03 eV on average (1.4% of their size, and 0.13 eV at most). Cells of twice the size moved 14 barriers by 0.09 eV on average (3.0% of their size, and 0.39 eV at most), and 12 vacancies' formation energies by 0.07 eV on average (2.3% of their size, and 0.29 eV at most). VASP in our DFT code's place moved 7 barriers by 0.01 eV on average (0.3% of their size, and 0.02 eV at most), and 4 vacancies' formation energies by 0.01 eV on average (0.3% of their size, and 0.02 eV at most). The search can miss a lower path or form. Of 53 routes that a test searched again, twice as hard and with other potentials, 4 ended with a saddle or a resting form over 0.1 eV lower, and 2 with one that much higher, by up to 23% of the barrier. ", "host": {"name": "NbC", "structure": "rock salt", "space_group": "Fm-3m (225)", "r²SCAN lattice constants, Å": [4.482, 4.482, 4.482], "r²SCAN bulk modulus, GPa": 311, "supercell": "128 sites, at least 12.68 Å from their images", "formation energy, eV per atom": {"r²SCAN": -0.69, "PBEsol": -0.63, "RPBE": -0.61, "optB86b-vdW": -0.65}, "r²SCAN mean Bader charges, e": {"Nb": 1.85, "C": -1.85}, "r²SCAN chemical potentials, in eV from the pure elements'": {"Nb-rich (where C vacancies cost nothing)": {"Nb": -1.32, "C": -0.06}, "C-rich": {"Nb": -1.38, "C": 0.0}}}, "values": {"migration barrier, eV": {"r²SCAN": 0.31, "PBEsol": 0.27, "RPBE": 0.3, "optB86b-vdW": 0.27, "HSE06": 0.27}, "solution energy, eV": {"r²SCAN": 9.34, "PBEsol": 9.59, "RPBE": 9.08, "optB86b-vdW": 9.39}, "highest saddle over the guest's own element, eV": {"r²SCAN": 9.65, "PBEsol": 9.86, "RPBE": 9.38, "optB86b-vdW": 9.66}, "directions": "That barrier is for travel in all three dimensions.", "agreement": "r²SCAN, PBEsol, RPBE and optB86b-vdW put the migration barrier from 0.27 to 0.31 eV, a spread of 13% of r²SCAN's value."}, "rates": {"about": "Each is log₁₀ of a rate in s⁻¹, as ν exp(−E/kT) with that functional's energy. ν is 2.3 THz, the frequency in a sine-shaped well of the limiting hop's r²SCAN height, length and mass. That leaves out the entropy and the number of equivalent hops, which can add two or more decades, and an error of 0.1 eV is 0.75 decades at 400 °C. Where the barrier is under a few kT, this law doesn't hold.", "one interstitial's passages over the highest saddle": {"100 °C": {"r²SCAN": 8.1, "PBEsol": 8.7, "RPBE": 8.4, "optB86b-vdW": 8.6}, "400 °C": {"r²SCAN": 10.0, "PBEsol": 10.3, "RPBE": 10.1, "optB86b-vdW": 10.3}, "800 °C": {"r²SCAN": 10.9, "PBEsol": 11.1, "RPBE": 11.0, "optB86b-vdW": 11.1}}}, "the lowest form, in r²SCAN": {"form": "The guest lies off the sites, 1.26 Å from the nearest. Empty or shared site: Nb (1.3 Å from the guest). An atom of Nb (2.2 Å from the guest) lies off the sites, 2.03 Å from an atom of C.", "guest's nearest atoms' distances, Å": {"C": [1.98, 1.98, 1.99], "Nb": [2.22, 2.56, 2.57, 2.57]}, "guest's Bader charge, e": 0.76, "guest's Bader volume, Å³": 11.6, "guest's moment, μB": 0.0, "relaxation volume, Å³": 25.6, "atoms around the guest (x y z from it, Å)": "C -0.70 1.72 0.69; C 1.72 -0.70 0.69; C -0.70 -0.71 -1.72; Nb -1.29 -1.29 1.27; Nb 1.72 1.72 0.82; Nb -0.84 1.72 -1.72; Nb 1.72 -0.84 -1.72; C 1.49 1.48 -1.50; C -0.76 -0.76 3.16; C -3.17 -0.76 0.74; C -0.75 -3.17 0.74; Nb -0.73 1.51 2.95; Nb 1.51 -0.73 2.95; Nb -2.97 1.51 0.71; Nb 1.51 -2.97 0.71; Nb -2.97 -0.72 -1.53; Nb -0.72 -2.97 -1.53"}, "the highest saddle, in r²SCAN": {"on a hop in which": "the guest moves 1.46 Å and an atom of Nb moves 1.11 Å", "guest's nearest atoms' distances, Å": {"C": [1.95, 1.95, 2.16], "Nb": [2.15, 2.47]}, "guest's Bader charge, e": 0.76, "guest's Bader volume, Å³": 11.6, "guest's moment, μB": 0.0, "relaxation volume, Å³": 24.6, "atoms around the guest (x y z from it, Å)": "C -0.23 0.83 1.75; C -0.23 -1.75 -0.83; Nb -0.35 1.50 -1.50; C 1.85 0.79 -0.80; Nb -0.30 -1.73 1.73; C -2.34 0.81 -0.80; Nb 2.07 0.83 1.58; Nb 2.07 -1.57 -0.84; C 1.96 -1.47 1.47; Nb -2.46 -1.50 -0.79; Nb -2.47 0.79 1.49; C -2.48 -1.49 1.49; Nb -0.23 3.06 1.48; Nb -0.22 -1.48 -3.06; C -0.23 3.33 -0.73; C -0.23 0.73 -3.33"}, "path": {"about": "Energies here are r²SCAN's with the quicker settings, over form A, which is the lowest with the final ones. These hops can be repeated without end, and each round advances the guest by 1.58 Å along [1 -1 0] on average.", "forms": {"A": {"energy, eV": 0.0, "form": "The guest lies off the sites, 1.26 Å from the nearest. Empty or shared site: Nb (1.3 Å from the guest). An atom of Nb (2.2 Å from the guest) lies off the sites, 2.03 Å from an atom of C."}}, "hops": [{"from": "A", "to": "A", "in which": "the guest moves 1.12 Å", "top, eV": 0.28}, {"from": "A", "to": "A", "in which": "the guest moves 1.46 Å and an atom of Nb moves 1.11 Å", "top, eV": 0.34}]}, "notes_on_the_results": {"doubts": ["In PBEsol and RPBE, unlike r²SCAN, this ideal crystal would gain by forming vacancies or its elements at any chemical potentials, so they have no values at the limits. In PBEsol that may come only from a slight distortion of the perfect supercell."]}, "run_times": ["r²SCAN relaxation of the perfect supercell, in our DFT code (128 atoms): 99 s on 16 vCPUs (AMD EPYC).", "r²SCAN single points at the full cutoff, on the fine mesh with a search for lower electronic states, and on the coarse mesh, in our DFT code, 4 runs (128 to 129 atoms): 531 to 1,334 s each on 16 vCPUs (AMD EPYC, AMD EPYC 9755).", "single points in PBEsol, RPBE, optB86b-vdW, in our DFT code, 2 runs (128 to 129 atoms): 107 to 592 s each on 8 vCPUs (AMD EPYC).", "relaxations of a reference crystal or molecule in each functional, in our DFT code, 8 runs (1 to 8 atoms): 4 to 13 s each on 8 vCPUs (AMD EPYC).", "a search for forms and paths with the learned potential PET-OMat-S 1.0, which only proposes structures (129 atoms): 628 s on 8 vCPUs (Intel Xeon).", "a stretch of the search for the lowest path, which is many r²SCAN relaxations and elastic bands, in our DFT code (129 atoms): 2,422 s on 16 vCPUs (AMD EPYC).", "single points in HSE06, in our DFT code (129 atoms): 57 s on one H100."]}